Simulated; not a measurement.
{"property": "local vibrational modes of a defect", "host": "monoclinic HfO₂", "formula": "HfO2", "defect": "Mg on a site of Hf", "symbol": "Mg_Hf", "charge": "0", "space_group_of_the_host": "P2_1/c", "series": ["Local modes of an atom on a site of Hf in monoclinic HfO₂", "Local modes of Mg_Hf in monoclinic HfO₂, by charge", "Local modes of Mg_Hf(0) across hosts"], "method": "Every value is calculated by DFT, and not measured, in the plane-wave PAW program VASP 6.6.1, and is in the meta-GGA r²SCAN unless it's under another method's name. The cell has 96 sites, on the lattice of r²SCAN in our DFT code, with one mean-value k-point, a cutoff of 500 eV and the PAW files Hf_sv_GW, Mg and O_GW_new. Each run began with a rough one in PBEsol. The form and spin that it starts from were the lowest at this charge in HSE06, in a search of many sites, shapes and spins in our DFT code, on an earlier build, in which this charge is stable for some Fermi levels. That leaves out states whose carrier spreads into the host's bands. Such a search misses a lower form in about 4% of cases. r²SCAN relaxed that start, and moved each light atom (Mg#2 and O#1) by ±0.02 Å along three axes. The other force constants began as the perfect supercell's in r²SCAN, with guessed springs for new bonds. Those that a local mode needs were then calculated, by further moves along it, until at least 95% of it lay along calculated moves. That analysis is by our own code. To compare methods, the screened hybrid HSE06 and the GGAs PBEsol and RPBE were each set to relax the defect in that cell, and to move it there along the highest of those modes, up to three (only the highest of a degenerate set), allowing for a small change in their shape. All keep that one lattice. Each method's own would change its values. There is no dispersion term, spin–orbit coupling, temperature or zero-point expansion of the lattice.", "lab_check": "For modes of heavier atoms, r²SCAN passed a check against 45 measured lines in semiconductors, with none in an oxide. It found no mode for one. Its harmonic values of the rest were 2.0% off on average and 9% at worst, and its changes between defects in one host were 8% off, with the right sign in 269 of the 270 that were over 3%. HSE06 was about 2% off, and PBEsol and RPBE 3 to 4% too low. Over both H and heavier atoms, 45 isotope shifts were 4.6% off. Most of the measured lines were read in abstracts, reviews and tables, and no mode in a gap of the host's bands was among them.", "known_error": "In 95 defects in oxides, nitrides and other crystals with wide gaps, a cell of about twice this size changed local modes by 0.5% on average and 2.6% at most, but for one that relaxed otherwise. A 2×2×2 k-mesh changed those of about 120 defects by 0.2% on average and 3% at most. Harder PAW files at 950 eV changed 115 defects' modes by 0.5% on average and 7% at most. Moving every atom changed three defects' by at most 0.2%. A mode near a band's edge can count as local in one cell and not in another, and one can be missed if it's weakly localised, above all in a gap, or if it lies mostly on a displaced neighbour. Under 1,000 cm⁻¹ HSE06's values, which come from its forces, are now and then rough. ", "definitions": "A local mode here lies outside the perfect crystal's phonon bands (over 1% above their top, or in a gap and 2.5% clear of them), and has at least 30% of its kinetic energy on the light atoms and their neighbours. The defect's other atoms may have modes of their own, which are given apart, and only where they were calculated and lie over 2% above the bands. The point group is that of the atoms within about 3 Å of the defect, to 0.05 Å. Modes that it makes degenerate are given as one, at their mean, since the cell's shape and its k-points can split them, and can lower the point group too. Wavenumbers are harmonic unless they're called anharmonic, and are for each element's commonest isotope. Whether a mode shows in infrared absorption or Raman scattering isn't calculated. A light atom's force constants and own wavenumbers are with every other atom held, along its three principal axes, and aren't lines of a spectrum. Its quartiles are those of the wavenumbers among which its kinetic energy along that axis is shared once all atoms move. Inside the host's bands these are rough, since they rest mostly on the perfect crystal's force constants, and are no sharp lines. A small v is a vacancy.", "structure_in_r²SCAN": {"shape": "One Mg lies on a 7-fold site of Hf, with 7 O at 2.04 to 2.32 Å. Of the host's other atoms, these have drawn together: O–O from 2.79 to 1.49 Å. Of the host's other atoms, these have drawn apart: Hf–O from 2.14 to 3.04 Å.", "point_group": "C1", "atoms_Å": {"O#1": "0.000 0.000 0.000", "Mg#2": "-1.107 -1.259 -1.562", "O#3": "0.070 0.428 -1.429", "O#4": "-1.728 -2.564 -3.001", "O#5": "0.686 -2.181 -1.210", "O#6": "-2.162 -2.609 -0.336", "Hf#7": "-1.533 1.165 1.027", "Hf#8": "1.486 -1.512 0.564", "O#9": "-2.603 0.087 -0.508", "O#10": "-2.067 0.046 -3.217"}, "largest_force_left_eV/Å": 0.009}, "electrons_in_r²SCAN": {"net_spin_μB": 0, "least_gap_within_one_spin_at_the_k_point_eV": 3.75, "energies_of_other_net_spins_above_it_unrelaxed_eV": {"2 μB": 3.16}}, "top_of_the_host's_phonon_bands_in_r²SCAN": "820 cm⁻¹, from the force constants of a perfect cell of 144 sites. Those lack the long-range field of the longest longitudinal optical waves, which may lie higher, or in a gap. Without that field a gap among the optical bands can also close, and a mode in it then isn't listed.", "local_modes": [{"r²SCAN_wavenumber_cm⁻¹": 854, "degeneracy": 1, "lies": "4% above the host's phonon bands, but so near them that the longest longitudinal optical waves, which the cell lacks, may reach it", "motion": "It mainly stretches O#3–O#1.", "shares_of_its_kinetic_energy": {"O#1": 0.51, "O#3": 0.49}, "moves_for_a_longest_of_1": {"O#1": "-0.03 -0.26 0.97", "O#3": "0.16 0.36 -0.90"}, "changes_of_bonds_with_those_moves": {"Mg#2–O#3": 0.36, "O#1–Mg#2": 0.53, "O#1–O#3": 1.97, "O#1–Hf#7": -0.34, "O#1–Hf#8": -0.41}, "isotopes_in_r²SCAN": [{"change": "¹⁸O in place of ¹⁶O at O#1", "wavenumber_cm⁻¹": 830, "shift_cm⁻¹": -24.2}, {"change": "¹⁸O in place of ¹⁶O at O#3", "wavenumber_cm⁻¹": 831, "shift_cm⁻¹": -23.3}], "by_method_cm⁻¹": {"r²SCAN": 854, "HSE06": 944, "PBEsol": 854, "RPBE": 826}, "methods'_range_as_%_of_their_mean": 13.6}], "light_atoms_in_r²SCAN": [{"atom": "Mg#2", "neighbours_Å": {"O#4": 2.04, "O#5": 2.046, "O#3": 2.061, "O#6": 2.106, "O#9": 2.272, "O#1": 2.291, "O#10": 2.316}, "principal_axes": [{"axis": "-0.66 -0.69 -0.28", "force_constant_eV/Å²": 13.1, "own_wavenumber_cm⁻¹": 386, "quartiles_cm⁻¹": [340, 360, 410]}, {"axis": "-0.74 0.67 0.08", "force_constant_eV/Å²": 6.85, "own_wavenumber_cm⁻¹": 279, "quartiles_cm⁻¹": [240, 270, 270]}, {"axis": "-0.14 -0.26 0.96", "force_constant_eV/Å²": 6.43, "own_wavenumber_cm⁻¹": 270, "quartiles_cm⁻¹": [210, 260, 290]}]}, {"atom": "O#1", "neighbours_Å": {"O#3": 1.493, "Hf#7": 2.182, "Hf#8": 2.193, "Mg#2": 2.291}, "principal_axes": [{"axis": "-0.11 -0.17 0.98", "force_constant_eV/Å²": 23.7, "own_wavenumber_cm⁻¹": 635, "quartiles_cm⁻¹": [220, 790, 850]}, {"axis": "0.77 -0.64 -0.02", "force_constant_eV/Å²": 17.5, "own_wavenumber_cm⁻¹": 546, "quartiles_cm⁻¹": [510, 550, 580]}, {"axis": "0.63 0.75 0.20", "force_constant_eV/Å²": 5.19, "own_wavenumber_cm⁻¹": 297, "quartiles_cm⁻¹": [220, 250, 350]}]}], "bonds_by_method_Å": {"mean from Mg#2 to O#4, O#5, O#3 and O#6": {"r²SCAN": 2.063, "HSE06": 2.068, "PBEsol": 2.071, "RPBE": 2.064}, "O#1–O#3": {"r²SCAN": 1.493, "HSE06": 1.46, "PBEsol": 1.482, "RPBE": 1.501}}, "host_crystal": {"primitive_cell_Å": ["5.1136 0.0000 -0.0068", "0.0000 5.1816 0.0000", "-0.8647 0.0000 5.2237"], "supercell_matrices": {"96 sites": [[0, 0, -2], [2, 0, 1], [-1, -2, 0]]}}, "run_times": ["r²SCAN relaxation, force constants and local modes, in VASP, in the small cell (96 atoms): 1,759 s on 32 vCPUs (AMD EPYC).", "HSE06 relaxation and displacements, in VASP, in the small cell (96 atoms): 3,705 s on 32 vCPUs (AMD EPYC).", "PBEsol relaxation and displacements, in VASP, in the small cell (96 atoms): 521 s on 16 vCPUs (AMD EPYC).", "RPBE relaxation and displacements, in VASP, in the small cell (96 atoms): 986 s on 16 vCPUs (AMD EPYC).", "r²SCAN single point at another spin, in VASP, in the small cell (96 atoms): 726 s on 32 vCPUs (AMD EPYC)."]}